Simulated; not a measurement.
{"formula": "Ge(SO3)2", "space_group": "P2_1/c", "property": "band gap", "method": {"name": "HSE06, without phonons or spin–orbit coupling, but for the values that name the coupling", "program": "dft"}, "notes": ["HSE06's band edges were sought on its k-mesh, at points where the ground state's bands lie at or near their edges, and where its own levels pointed to a narrower gap. So a place that symmetry doesn't fix is usually taken from those bands, and is only rough.", "Coordinates of k are in the reciprocal axes of the conventional cell."], "structure": {"cell": {"a": 4.907, "b": 6.643, "c": 8.67, "beta": 123.88}, "sites": [["Ge", "2a", 0, 0, 0], ["S", "4e", 0.32, 0.1866, 0.8086], ["O", "4e", 0.206, 0.0934, 0.2457], ["O", "4e", 0.2771, 0.1717, 0.9733], ["O", "4e", 0.3035, 0.7152, 0.5857]], "relaxed_in": "r²SCAN", "starting_structure": "a guess, made by putting other elements into another crystal's structure, and relaxing or resizing it with learned potentials"}, "values": {"band_gap_eV": 5.07, "gap_type": "indirect, but nearly direct", "valence_top_at": "near k = (0, 0.28, 0)", "conduction_bottom_at": "Γ", "least_direct_gap_eV": 5.09, "least_direct_gap_at": "Γ", "band_gap_with_spin_orbit_eV": 5.07}, "ground_state": {"method": "r²SCAN", "program": "dft", "energy_above_hull_meV_per_atom": 32, "band_gap_eV": 3.97, "magnetic_order": "none"}, "notes_on_the_results": {"notes": ["At their nearest, the two edges' k-points lie 0.26 Å⁻¹ apart.", "Spin–orbit coupling doesn't change the gap in r²SCAN on this structure, and so is taken not to change HSE06's."], "on_the_method": {"known_error": "In our tests on crystals other than halides to which it gave 4 to 6 eV, HSE06 missed 14 measured band gaps by 0.4 eV on average, nearly always too narrow, and 28 edges of absorption by as much, either way."}}, "run_times": {"this_property": ["HSE06 single point with band energies (18 atoms, 24 k-points, bands at 5 k-points): 21 s on 16 vCPUs (AMD EPYC).", "r²SCAN+SOC single point with band energies (18 atoms, 48 k-points, with a search for the band edges over many further k-points): 13 s on 16 vCPUs (AMD EPYC).", "Together these used 9.1 vCPU-minutes.", "Of these, the runs added for a study of the band edges with spin–orbit coupling (methods run: r²SCAN+SOC) used 3.5 vCPU-minutes.", "A calculation may also rest on runs that weren't added for it."]}}